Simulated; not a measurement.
{"material": "amorphous Si₄₈Y₄₄Ta₈ oxynitride with 30% N", "family": "silicate, aluminate and oxynitride glasses", "design": {"Al": 0, "Mg": 0, "Sr": 0, "La": 0, "Y": 44, "Sc": 0, "Ta": 8, "Ti": 0, "nitrogen": 30}, "nominal_atomic_percent": {"Si": 18.59, "Y": 17.04, "Ta": 3.1, "O": 42.9, "N": 18.38}, "method": "One small cell of this glass, which a learned potential quenched from the melt. r²SCAN in the DFT code relaxed the atoms without spin, in a cell whose volume the potential had set, and HSE06 was run on the result. A gap lies between a cell's highest filled and lowest empty levels at Γ, so tail and defect states count. The formation energy is from the elements' crystals and O₂ and N₂ molecules, with no correction. The quench is many orders of magnitude faster than any real melt's, and the glass has no hydrogen or pores, so a deposited film may be denser or lighter. This composition may crystallise, unmix or lose nitrogen when it is really melted.", "check_against_measurements": "None of these values has been checked against measurements.", "atoms_in_the_cell": {"N": 15, "O": 34, "Si": 14, "Ta": 3, "Y": 14}, "shows_crystalline_order": false, "formation_energy_ev_per_atom": -2.727, "r2scan_gap_ev": 3.199, "hse06_gap_ev": 4.056, "relaxation": {"converged": true, "steps": 9, "energy_change_ev": -0.141, "largest_force_left_ev_per_angstrom": 0.055}, "structure_from_the_learned_potential": {"cubic_cell_side_angstrom": 10.195, "positions_angstrom": {"N": [[9.723, 7.955, 2.293], [7.355, 7.932, 4.203], [4.837, 8.134, 2.755], [7.042, 7.432, 1.453], [9.934, 8.223, 5.007], [6.28, 1.654, 9.951], [1.187, 3.389, 0.209], [4.154, 0.565, 3.677], [6.772, 4.137, 5.284], [3.534, 2.947, 9.051], [4.034, 7.996, 7.168], [3.426, 2.019, 1.208], [6.845, 10.164, 2.772], [8.308, 4.151, 0.683], [5.955, 2.568, 2.403]], "O": [[6.392, 9.356, 6.647], [8.675, 9.686, 0.499], [2.838, 9.334, 1.497], [9.165, 5.871, 4.046], [0.67, 5.649, 9.382], [2.715, 1.94, 6.572], [4.85, 6.069, 5.567], [7.718, 1.79, 6.855], [1.209, 8.246, 9.659], [1.053, 3.259, 4.312], [8.915, 7.286, 9.836], [5.266, 2.725, 7.022], [0.406, 3.449, 7.526], [8.43, 4.877, 8.226], [6.644, 6.805, 7.605], [2.906, 5.853, 2.319], [5.641, 5.333, 3.176], [2.238, 6.284, 5.568], [1.44, 9.478, 6.83], [3.243, 5.372, 7.629], [6.283, 1.48, 4.883], [4.178, 0.458, 7.951], [2.589, 8.726, 4.07], [3.965, 6.993, 0.096], [9.17, 1.851, 9.336], [0.904, 1.16, 2.801], [9.125, 9.646, 7.235], [3.937, 3.816, 4.66], [5.799, 8.782, 9.071], [1.742, 0.775, 9.566], [10.109, 7.246, 7.48], [9.868, 1.176, 5.221], [5.229, 4.829, 0.491], [8.86, 2.544, 3.171]], "Si": [[8.935, 7.534, 3.826], [5.754, 1.143, 3.34], [5.258, 4.766, 4.698], [3.586, 6.508, 6.509], [3.957, 2.041, 7.701], [3.615, 9.314, 2.932], [0.028, 2.026, 3.897], [6.527, 8.462, 2.808], [0.076, 8.629, 6.573], [2.346, 2.217, 10.108], [8.545, 8.118, 1.05], [6.579, 2.614, 6.059], [0.195, 7.142, 9.1], [5.721, 8.167, 7.548]], "Ta": [[4.602, 6.424, 1.806], [5.115, 2.789, 0.612], [9.65, 3.768, 9.481]], "Y": [[7.938, 10.051, 5.21], [3.473, 9.038, 9.412], [0.307, 1.287, 7.474], [2.765, 5.075, 9.729], [7.95, 1.579, 1.259], [2.902, 2.471, 3.249], [7.768, 4.452, 2.896], [7.278, 0.296, 8.519], [3.397, 9.864, 5.926], [0.761, 9.852, 1.141], [1.97, 4.063, 6.21], [1.418, 6.95, 3.676], [8.122, 5.81, 6.329], [7.098, 5.842, 9.695]]}}, "structure_relaxed_by_dft": {"cubic_cell_side_angstrom": 10.195, "positions_angstrom": {"N": [[9.712, 7.945, 2.31], [7.36, 7.878, 4.235], [4.836, 8.128, 2.769], [7.02, 7.418, 1.469], [9.911, 8.229, 5.029], [6.297, 1.677, 9.935], [1.192, 3.388, 0.255], [4.162, 0.55, 3.68], [6.754, 4.155, 5.285], [3.503, 2.949, 9.027], [4.032, 7.995, 7.161], [3.441, 1.982, 1.198], [6.869, 10.13, 2.839], [8.348, 4.162, 0.69], [5.967, 2.545, 2.399]], "O": [[6.396, 9.346, 6.643], [8.678, 9.679, 0.528], [2.852, 9.332, 1.487], [9.2, 5.854, 4.07], [0.671, 5.651, 9.403], [2.708, 1.917, 6.54], [4.851, 6.091, 5.534], [7.708, 1.833, 6.874], [1.205, 8.254, 9.665], [1.045, 3.269, 4.293], [8.901, 7.286, 9.834], [5.23, 2.724, 6.981], [0.463, 3.45, 7.557], [8.449, 4.883, 8.218], [6.611, 6.808, 7.619], [2.94, 5.902, 2.319], [5.64, 5.326, 3.154], [2.239, 6.296, 5.551], [1.437, 9.468, 6.845], [3.26, 5.357, 7.59], [6.304, 1.485, 4.884], [4.175, 0.46, 7.932], [2.561, 8.743, 4.053], [3.957, 7.002, 0.084], [9.195, 1.875, 9.337], [0.865, 1.17, 2.788], [9.126, 9.651, 7.255], [3.925, 3.828, 4.621], [5.781, 8.815, 9.067], [1.742, 0.777, 9.555], [10.123, 7.243, 7.494], [9.877, 1.176, 5.22], [5.219, 4.818, 0.488], [8.836, 2.549, 3.195]], "Si": [[8.945, 7.512, 3.845], [5.768, 1.13, 3.355], [5.242, 4.776, 4.671], [3.593, 6.509, 6.488], [3.942, 2.043, 7.691], [3.611, 9.311, 2.927], [0.012, 2.042, 3.902], [6.532, 8.43, 2.85], [0.066, 8.629, 6.592], [2.351, 2.218, 10.109], [8.528, 8.097, 1.059], [6.567, 2.626, 6.055], [0.186, 7.142, 9.114], [5.709, 8.18, 7.56]], "Ta": [[4.623, 6.448, 1.779], [5.128, 2.792, 0.64], [9.687, 3.762, 9.509]], "Y": [[7.941, 10.025, 5.191], [3.482, 9.071, 9.417], [0.324, 1.292, 7.472], [2.771, 5.076, 9.686], [7.944, 1.573, 1.257], [2.882, 2.453, 3.22], [7.778, 4.458, 2.896], [7.272, 0.315, 8.502], [3.374, 9.881, 5.921], [0.761, 9.847, 1.139], [1.98, 4.044, 6.19], [1.438, 6.944, 3.671], [8.072, 5.842, 6.335], [7.111, 5.785, 9.689]]}}, "run_times": ["a learned potential's quench at 7 K/ps in LAMMPS, 4 melts to a run, 4 runs (398 to 400 atoms): 4,417 to 4,590 s each on 4 vCPUs (AMD EPYC).", "a learned potential's quench of 6 small cells in LAMMPS (83 atoms): 324 s on 4 vCPUs (AMD EPYC).", "r²SCAN relaxation, 6 runs (80 to 83 atoms): 30 to 75 s each on 16 vCPUs (AMD EPYC, Intel Xeon).", "r²SCAN single point, 6 runs (80 to 83 atoms): 7 to 14 s each on 16 vCPUs (AMD EPYC, Intel Xeon).", "HSE06 single point, 6 runs (80 to 83 atoms): 18 to 26 s each on 16 vCPUs (AMD EPYC)."]}